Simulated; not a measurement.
{"subject": "Segregation of In to the Σ19 (116)[1-10] symmetric tilt boundary of Mo (bcc)", "series": ["Guests at the Σ19 (116)[1-10] symmetric tilt boundary of Mo (bcc), in which the guest changes", "In at the grain boundaries of Mo (bcc), in which the boundary changes", "In at the Σ19 (116)[1-10] symmetric tilt boundary of bcc metals, in which the host changes"], "method": "Plane-wave PAW r²SCAN, at a cutoff of 450 eV, with no spin–orbit coupling, zero-point energy or entropy. The periodic cell has 108 sites and one guest for every 0.61 nm² of the boundary, 8.2 Å from its images. Its size is fixed, and its second boundary, whose atoms are held, is 14.1 Å away. The learned potential PET-MAD proposed forms at the boundary from 30 starts. r²SCAN relaxed 7 of those forms, mostly the likeliest to be lowest. The perfect crystal, in a cell of 128 sites, was searched likewise. The starts had the guest both on sites and in holes, and an atom that it replaces goes to the perfect crystal. A guest beside a vacancy wasn't tried, and a large one may lie lower there. Relaxations ran to 0.015 eV/Å, looser than the program's default, on 6 k-points with a Gaussian smearing of 0.25 eV. Each energy is a single point on 32 k-points, at a smearing of 0.15 eV, with a search for lower electronic states, extrapolated to no smearing. In those the program solves a few k-points and interpolates to the rest, which isn't its default, and the search's trials take a coarser mesh. The other cells' meshes are about as dense. The other methods are such single points on r²SCAN's lowest structures, scaled to their own volume of Mo: PBEsol (300 eV, lengths × 0.9932) and RPBE (300 eV, lengths × 1.008). Neighbours are an element's atoms up to 1.25 times as far as its nearest. A segregation energy is a form's energy less that of the guest's lowest form in the perfect crystal, so a negative one means that the boundary binds it. Whether the guest would dissolve or precipitate isn't tested.", "known_errors": "In our tests on 14 cases in metals, twice the area moved the lowest segregation energy by 0.04 eV on average (6% of the mean size, and at most 0.20 eV), and the change in the work of separation by 0.05 eV on average (5% of the mean size, and at most 0.39 eV). Harder searches on other potentials found a form over 0.05 eV lower, in the bulk or at the boundary, in none of 40 random cases, and on the faces in 1 of 40.", "lab_check": "This sort missed its lab check, of segregation energies in metals. Differences between guests' enthalpies in one metal were off by 0.43 eV, or 139% of their measured size. The median of three of our higher-energy boundaries stood for a polycrystal. Ours is the lowest site's energy at 0 K, while a measurement is made hot, and averages over many sites.", "clean_boundary": {"method": "r²SCAN", "crystal": "bcc", "sigma": 19, "disorientation_deg": 26.53, "energy_J_m2": 2.155, "excess_volume_A": 0.3, "work_of_separation_J_m2": 4.65, "roomiest_hole_radius_A": 2.23, "roomiest_hole_radius_in_the_bulk_A": 1.76, "repeat_in_coincidence_cells": 1, "found_by": "A search of 2,052 trials on interatomic potentials, ranked by the learned PET-MAD, varied the grains' slide, the boundary's number of atoms and its repeat, at the crystal's composition. r²SCAN relaxed the lowest candidates, and this is the lowest of those that ended soundly, or the simplest that ties with it. Another form lies within 3% of its energy."}, "in_the_perfect_crystal": [{"form": "in place of Mo", "r²SCAN": {"site_without_the_guest": {"neighbours": "14 Mo at a mean 2.91 Å", "Voronoi_volume_A3": 15.6}, "guest_to_neighbours_A": {"Mo": [2.8, 2.8, 2.81, 2.81, 2.81, 2.81, 2.81, 2.81, 3.13, 3.13, 3.13, 3.13, 3.13, 3.13]}, "guest_Voronoi_volume_A3": 16.5, "largest_move_of_the_host_A": 0.08, "guest_Bader_charge_e": -0.07}}], "at_the_boundary": [{"form": "in place of Mo, 1.0 Å from the plane (the roomiest site)", "such_places_per_nm2": 3.27, "r²SCAN": {"site_without_the_guest": {"neighbours": "11 Mo at a mean 2.99 Å", "Voronoi_volume_A3": 19.6}, "guest_off_that_site_A": 0.45, "guest_to_neighbours_A": {"Mo": [2.76, 2.9, 2.92, 3.04, 3.04, 3.11, 3.11, 3.16, 3.16, 3.29, 3.39, 3.4]}, "guest_Voronoi_volume_A3": 20.8, "largest_move_of_the_host_A": 0.18, "guest_Bader_charge_e": 0.09, "segregation_energy_eV": -1.33}}, {"form": "in place of Mo, 1.6 Å from the plane", "such_places_per_nm2": 3.27, "r²SCAN": {"site_without_the_guest": {"neighbours": "11 Mo at a mean 2.92 Å", "Voronoi_volume_A3": 18.3}, "guest_off_that_site_A": 0.37, "guest_to_neighbours_A": {"Mo": [2.76, 2.84, 2.91, 3.02, 3.02, 3.02, 3.02, 3.08, 3.25, 3.25, 3.25, 3.25]}, "guest_Voronoi_volume_A3": 20.3, "largest_move_of_the_host_A": 0.32, "guest_Bader_charge_e": 0.02, "segregation_energy_eV": -1.26}}, {"form": "in place of Mo, 3.1 Å from the plane", "such_places_per_nm2": 3.27, "r²SCAN": {"site_without_the_guest": {"neighbours": "13 Mo at a mean 2.89 Å", "Voronoi_volume_A3": 15.9}, "guest_off_that_site_A": 0.38, "guest_to_neighbours_A": {"Mo": [2.76, 2.78, 2.93, 2.96, 2.97, 2.98, 2.99, 2.99, 3.15, 3.15, 3.32, 3.32]}, "guest_Voronoi_volume_A3": 19.7, "largest_move_of_the_host_A": 1.15, "guest_Bader_charge_e": -0.04, "segregation_energy_eV": -0.84}}, {"form": "in place of Mo, 0.5 Å from the plane", "such_places_per_nm2": 3.27, "r²SCAN": {"site_without_the_guest": {"neighbours": "14 Mo at a mean 2.96 Å", "Voronoi_volume_A3": 16.9}, "guest_to_neighbours_A": {"Mo": [2.83, 2.85, 2.85, 2.87, 2.89, 2.89, 2.98, 3.02, 3.05, 3.05, 3.16, 3.16, 3.29, 3.35]}, "guest_Voronoi_volume_A3": 18.1, "largest_move_of_the_host_A": 0.13, "guest_Bader_charge_e": -0.09, "segregation_energy_eV": -0.72}}, {"form": "in place of Mo, 1.1 Å from the plane", "such_places_per_nm2": 3.27, "r²SCAN": {"site_without_the_guest": {"neighbours": "10 Mo at a mean 2.84 Å", "Voronoi_volume_A3": 16.5}, "guest_to_neighbours_A": {"Mo": [2.79, 2.83, 2.83, 2.87, 2.9, 2.9, 2.94, 3.0, 3.0, 3.09, 3.22, 3.22, 3.26, 3.38]}, "guest_Voronoi_volume_A3": 18.0, "largest_move_of_the_host_A": 0.21, "guest_Bader_charge_e": -0.1, "segregation_energy_eV": -0.55}}, {"form": "in place of Mo, 0.5 Å from the plane (the tightest site)", "such_places_per_nm2": 3.27, "r²SCAN": {"site_without_the_guest": {"neighbours": "11 Mo at a mean 2.75 Å", "Voronoi_volume_A3": 14.7}, "guest_to_neighbours_A": {"Mo": [2.68, 2.68, 2.7, 2.71, 2.71, 2.71, 2.75, 2.78, 2.85, 3.17, 3.17]}, "guest_Voronoi_volume_A3": 16.0, "largest_move_of_the_host_A": 0.24, "guest_Bader_charge_e": -0.32, "segregation_energy_eV": -0.23}}], "lowest_form": {"segregation_energy_eV": {"r²SCAN": -1.33, "PBEsol": -1.32, "RPBE": -1.32}, "agreement": "The methods agree on the sign. In r²SCAN, PBEsol and RPBE the boundary binds the guest. They span 0.01 eV, or 1% of the largest."}, "cohesion": {"method": "The cell is parted at the weakest cut that was found for the clean boundary (others may be as weak) by 13 Å of vacuum, with a dipole correction, and relaxed. The change in the work of separation is the guest's energy on the faces less that in its lowest form at the boundary (Rice and Wang's measure), so a positive one strengthens it and a negative one embrittles it. This is ideal brittle parting, with no plasticity, and it matters only as far as the guest gathers there. r²SCAN relaxed 4 of the potential's forms on the faces. Some places that would also draw an added Mo atom out of the perfect crystal aren't counted for an added guest.", "lab_check": "This sort passed its lab check, of the sign of a guest's effect on cohesion in metals. Most of those measurements are loose, and the size of the change is unchecked.", "with_the_guest_in_its_lowest_form_on_or_just_under_either_face": {"form": "in place of Mo, in the outermost plane of a face", "r²SCAN": {"site_without_the_guest": {"neighbours": "5 Mo at a mean 2.67 Å"}, "guest_off_that_site_A": 0.54, "guest_to_neighbours_A": {"Mo": [2.92, 2.95, 2.95, 2.98, 3.16, 3.16, 3.23, 3.23, 3.47]}, "largest_move_of_the_host_A": 0.09, "guest_Bader_charge_e": -0.13, "change_in_work_function_eV": 0.1, "segregation_energy_eV": -2.87}, "change_in_work_of_separation_eV_per_guest": {"r²SCAN": -1.53, "PBEsol": -1.51, "RPBE": -1.47}, "at_this_coverage": {"r²SCAN": {"J_m2": -0.4, "percent_of_the_clean_work": -8.6}}, "agreement": "The methods agree on the sign. In r²SCAN, PBEsol and RPBE it lowers the work of separation of the boundary. They span 0.06 eV, or 4% of the largest."}, "with_the_guest_left_where_that_cut_finds_it": {"form": "in place of Mo, 0.5 Å beneath the outermost plane of a face, though open to the vacuum", "r²SCAN": {"site_without_the_guest": {"neighbours": "8 Mo at a mean 2.81 Å"}, "guest_off_that_site_A": 0.48, "guest_to_neighbours_A": {"Mo": [2.92, 2.92, 2.98, 2.98, 3.0, 3.19, 3.19, 3.24, 3.25, 3.47]}, "largest_move_of_the_host_A": 0.45, "guest_Bader_charge_e": -0.13, "change_in_work_function_eV": 0.22, "segregation_energy_eV": -2.28}, "change_in_work_of_separation_eV_per_guest": {"r²SCAN": -0.95, "PBEsol": -0.93, "RPBE": -0.89}, "at_this_coverage": {"r²SCAN": {"J_m2": -0.25, "percent_of_the_clean_work": -5.3}}, "agreement": "The methods agree on the sign. In r²SCAN, PBEsol and RPBE it lowers the work of this parting, which isn't the easiest. They span 0.06 eV, or 6% of the largest."}}, "structure": {"about": "The lowest form at the boundary, relaxed in r²SCAN, in Å, from the guest outwards. The boundary is normal to z.", "cell": [[4.456, 6.867, 0.0], [-4.456, 6.867, 0.0], [0.0, 0.0, 28.196]], "atoms": "In 0.00 0.00 0.00; Mo 0.00 -2.75 -0.08; Mo 0.00 2.33 -1.73; Mo 0.00 2.41 1.64; Mo 2.20 2.10 -0.06; Mo -2.20 2.11 -0.06; Mo 2.25 0.30 2.12; Mo -2.26 0.30 2.12; Mo -2.25 0.21 -2.21; Mo 2.25 0.21 -2.21; Mo 0.00 -1.85 2.72; Mo 2.23 -2.20 1.30; Mo -2.23 -2.21 1.30; Mo 0.00 -1.95 -2.85; Mo 2.22 -2.32 -1.46; Mo -2.22 -2.32 -1.46; Mo 0.00 0.66 3.66; Mo 0.00 0.55 -3.75; Mo 0.00 4.30 -0.10; Mo 2.22 2.81 3.17; Mo -2.23 2.81 3.17; Mo 2.23 2.68 -3.27; Mo -2.23 2.68 -3.27; Mo 0.00 -4.50 1.64; Mo 0.00 -4.65 -1.66; Mo 2.23 -1.51 4.24; Mo -2.23 -1.51 4.24; Mo 2.22 -1.60 -4.36; Mo -2.22 -1.60 -4.36; Mo 0.00 3.18 4.71; Mo 0.00 4.92 -2.86; Mo 0.00 5.00 2.74; Mo 0.00 3.07 -4.81; Mo 2.23 1.01 5.21; Mo -2.23 1.01 5.21; Mo 2.23 0.90 -5.32; Mo -2.23 0.90 -5.32; Mo 0.00 -1.16 5.74; Mo 0.00 -3.69 4.70; Mo 0.00 -1.27 -5.85; Mo 0.00 -3.80 -4.79; Mo 0.00 6.83 0.44; Mo 0.00 1.36 6.72; Mo 0.00 1.25 -6.83; Mo 0.00 -6.23 3.66; Mo 0.00 -6.33 -3.76; Mo 2.23 -3.33 6.24; Mo -2.23 -3.33 6.24; Mo 2.23 3.43 -6.34; Mo -2.23 3.43 -6.34; Mo 2.22 -0.79 7.29; Mo -2.23 -0.79 7.29; Mo 2.23 -0.90 -7.38; Mo -2.23 -0.90 -7.38; Mo 0.00 5.71 5.73; Mo 0.00 5.60 -5.85; Mo 0.00 -2.96 7.77; Mo 0.00 -3.07 -7.87; Mo 0.00 -5.51 6.73; Mo 0.00 3.90 7.77; Mo 2.23 1.73 8.27; Mo -2.23 1.73 8.27; Mo 0.00 3.80 -7.88; Mo 0.00 -0.43 8.80; Mo 2.23 1.62 -8.38; Mo -2.23 1.62 -8.38; Mo 0.00 -5.61 -6.84; Mo 0.00 -0.53 -8.92; Mo 2.23 -2.59 9.32; Mo -2.23 -2.59 9.32; Mo 0.00 2.07 9.75; Mo 2.23 -2.71 -9.41; Mo -2.23 -2.71 -9.41; Mo 0.00 1.98 -9.88; Mo 2.23 -0.07 10.37; Mo -2.23 -0.07 10.37; Mo 2.23 -0.18 -10.46; Mo -2.23 -0.18 -10.46; Mo 0.00 -4.80 9.75; Mo 0.00 6.43 8.80; Mo 0.00 6.33 -8.92; Mo 0.00 -4.89 -9.88; Mo 0.00 -2.21 10.84; Mo 0.00 -2.33 -10.95; Mo 2.23 2.42 11.25; Mo -2.23 2.42 11.25; Mo 0.00 4.66 10.84; Mo 2.23 2.32 -11.37; Mo -2.23 2.32 -11.37; Mo 0.00 4.53 -10.95; Mo 0.00 0.26 11.91; Mo 0.00 0.17 -12.05; Mo 2.23 -1.79 12.45; Mo -2.23 -1.79 12.45; Mo 2.23 -1.93 -12.48; Mo -2.23 -1.93 -12.48; Mo 0.00 2.78 12.62; Mo 0.00 2.68 -12.81; Mo 0.00 -4.09 12.62; Mo 0.00 -4.19 -12.81; Mo 0.00 -6.61 11.91; Mo 0.00 -6.69 -12.05; Mo 2.23 0.48 -13.65; Mo -2.23 0.48 -13.65; Mo 0.00 -1.65 14.02; Mo 2.23 3.04 14.00; Mo -2.23 3.04 14.00; Mo 0.00 5.22 14.02"}, "run_times": ["relaxations with the learned potential PET-MAD, which propose the guest's sites, 3 runs (108 to 128 atoms): 96 to 134 s each on 16 vCPUs (AMD EPYC).", "r²SCAN relaxation, 20 runs (108 to 129 atoms): 177 to 2,510 s each on 8 vCPUs (AMD EPYC, AMD EPYC 9755, Intel Xeon).", "r²SCAN single point, with a search for lower electronic states, in the DFT code, 5 runs (108 to 128 atoms): 340 to 2,744 s each on 16 vCPUs (AMD EPYC, Intel Xeon).", "r²SCAN single point, with a search for lower electronic states, in the DFT code, 2 runs (108 to 128 atoms): 39 to 53 s each on one H200.", "PBEsol stresses of the perfect crystal, for its lattice, in the DFT code (1 atoms): 5 s on 16 vCPUs (AMD EPYC).", "PBEsol single point, with a search for lower electronic states, in the DFT code, 2 runs (128 atoms): 144 to 179 s each on 16 vCPUs (AMD EPYC).", "RPBE stresses of the perfect crystal, for its lattice, in the DFT code (1 atoms): 4 s on 16 vCPUs (AMD EPYC).", "RPBE single point, with a search for lower electronic states, in the DFT code, 2 runs (128 atoms): 100 to 115 s each on 16 vCPUs (AMD EPYC).", "r²SCAN single point, with a search for lower electronic states, in the DFT code, 6 runs (108 atoms): 32 to 33 s each on one H100.", "PBEsol single point, with a search for lower electronic states, in the DFT code, 5 runs (108 atoms): 351 to 2,167 s each on 8 vCPUs (AMD EPYC, Intel Xeon).", "RPBE single point, with a search for lower electronic states, in the DFT code, 5 runs (108 atoms): 370 to 1,145 s each on 8 vCPUs (AMD EPYC, Intel Xeon)."]}